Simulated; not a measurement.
{"formula": "Ca2AgSi3", "space_group": "Fddd", "property": "Bader charges", "method": {"name": "r²SCAN, with Bader's analysis of the density", "program": "our DFT code", "known_error": "In our tests on over 100 crystals, our DFT code's and VASP's mean charges of an element differed by 0.01 e in the median, and by about 0.3 e at most, in perchlorates, where our DFT code's match a calculation with all the electrons."}, "notes": ["A Bader charge is not an oxidation state: in a salt it's usually smaller, and in an alloy it also counts how the atoms share the space.", "Our own script averages the atoms' charges, and gives any maximum of the density on a bond between two like atoms of a non-metal or metalloid to those atoms.", "Electrons between the atoms, as in an electride, count as an atom's unless the density has a maximum there."], "values": {"mean_charges_e": {"Ca": 1.42, "Ag": -0.81, "Si": -0.68}, "mean_basin_volumes_Å3": {"Ca": 14.3, "Ag": 25.9, "Si": 24.8}}, "structure": {"origin_choice": 2, "cell": {"a": 8.289, "b": 14.36, "c": 17.317}, "sites": [["Ca", "16g", 0.125, 0.125, 0.0006], ["Ca", "16g", 0.125, 0.125, 0.5008], ["Ag", "16f", 0.125, 0.2918, 0.125], ["Si", "16f", 0.125, 0.4625, 0.125], ["Si", "32h", 0.1179, 0.2937, 0.8761]], "relaxed_in": "r²SCAN", "starting_structure": "a guess, made by putting other elements into another crystal's structure, and relaxing or resizing it with learned potentials"}, "ground_state": {"method": "r²SCAN", "program": "our DFT code", "energy_above_hull_meV_per_atom": 0, "magnetic_order": "none"}, "run_times": {"this_property": ["Our DFT code, r²SCAN single point with Bader charges (24 atoms, 192 k-points): 33 s on 16 vCPUs (Intel Xeon)."]}}